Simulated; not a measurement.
{"formula": "Fr2ScTe3", "space_group": "Cmcm", "property": "relaxed structure and formation energy", "method": {"name": "r²SCAN+rVV10", "program": "dft", "known_error": "On compounds with a large volume per atom in our tests, it missed measured formation enthalpies by 0.06 eV per atom and volumes by 1.7% on average."}, "notes": ["A learned potential took the relaxation's first steps, and DFT finished it. No distortion of lower symmetry was looked for, except any that an order of spins or orbitals brings, so the crystal may be unstable against one.", "The values with spin–orbit coupling rest on a further run, with no atom moved. All the others leave it out.", "The hull is built from a list of measured and predicted phases of these elements, in the same method. Most of those were relaxed by a learned potential and then loosely by DFT, which in a few left the potential's cell as it was.", "The states at the Fermi level are averaged over about 0.1 eV.", "A label such as Te1 counts that element's sites, in the structure's order.", "Our list of phases has no other structure of this formula, so none was compared.", "Nearly all the compounds of Fr from which the hull is built are copies of like elements' compounds, so a missing competing phase is likelier than usual.", "Francium has no stable isotope, so this crystal is radioactive."], "structure": {"cell": {"a": 14.69, "b": 10.83, "c": 6.696}, "sites": [["Fr", "8g", 0.1459, 0.1606, 0.25], ["Sc", "4c", 0, 0.5991, 0.25], ["Te", "4c", 0, 0.8488, 0.25], ["Te", "8e", 0.3575, 0, 0]], "relaxed_in": "r²SCAN+rVV10", "before_relaxation": {"source": "a guess, made by putting other elements into another crystal's structure, with its cell estimated from like compounds, by learned potentials and a fit to DFT's volumes", "space_group": "Cmcm", "cell": {"a": 14.865, "b": 10.864, "c": 6.774}, "sites": [["Fr", "8g", 0.1458, 0.1599, 0.25], ["Sc", "4c", 0, 0.5984, 0.25], ["Te", "4c", 0, 0.8507, 0.25], ["Te", "8e", 0.3557, 0, 0]]}}, "values": {"formation_energy_eV_per_atom": -1.272, "energy_above_hull_meV_per_atom": 35, "band_gap_eV": 0.0, "states_at_fermi_level_per_eV_per_atom": 0.09, "unenhanced_sommerfeld_coefficient_mJ_per_K2_per_mol_of_atoms": 0.22, "density_g_per_cm3": 5.45, "volume_Å3_per_atom": 44.39, "magnetic_order": "none", "formation_energy_with_spin_orbit_eV_per_atom": -1.269, "band_gap_with_spin_orbit_eV": 0.0, "states_at_fermi_level_with_spin_orbit_per_eV_per_atom": 0.09, "dimensions_of_bonding": 3, "is_polar": false, "nearest_neighbours_Å": {"Sc–Te": 2.7, "Fr–Te": 3.94}, "neighbours": {"Fr": "7 Te at 3.94 to 4.04 Å", "Sc": "5 Te (1 at 2.70 and 4 at 2.89 Å) [distorted ScTe₅ square pyramid]", "Te1": "1 Sc at 2.70 Å and 6 Fr (4 at 3.98 and 2 at 4.00 Å)", "Te2": "2 Sc at 2.89 Å (87° apart), 2 Te at 3.35 Å and 4 Fr (2 at 3.94 and 2 at 4.04 Å)"}, "shortest_distances_of_other_pairs_Å": {"Sc–Sc": 3.98}, "lowest_mixture_of_other_formulas": [{"formula": "FrScTe2", "space_group": "P6_3/mmc", "share_of_atoms": 0.667, "formation_energy_eV_per_atom": -1.444, "structure_is_by_analogy": true}, {"formula": "Fr2Te2", "space_group": "Pbam", "share_of_atoms": 0.333, "formation_energy_eV_per_atom": -1.03, "structure_is_by_analogy": true}], "energy_above_that_mixture_meV_per_atom": 35}, "notes_on_the_results": {"notes": ["Through its 5 Te, Sc shares edges with 2 Sc. That count leaves out Fr.", "The formation energy is relative to bcc Fr (a calculated form, as the solid has never been made), hcp Sc (ferromagnetic in r²SCAN+rVV10, unlike the real metal; the moments lower that metal by about 40 meV per Sc atom) and trigonal Te.", "The relaxed crystal is itself among the listed phases, one built by analogy with a form of Cs₂ScTe₃.", "No lower state came from starting with parallel spins."]}, "run_times": {"relaxation_and_ground_state": ["The learned potential PET-MAD, first guess at the structure, which DFT may not use (12 atoms): 13 s on 4 vCPUs (Intel Xeon).", "r²SCAN+rVV10 single point, 2 runs (12 atoms): 37 s (72 k-points, light settings) and 2.2 min (24 k-points, spin-polarised) on 4 vCPUs (Intel Xeon).", "r²SCAN+rVV10 single point, 2 runs (12 atoms, 72 k-points, spin-polarised, light settings): 27 to 50 s each on 16 vCPUs (Intel Xeon).", "r²SCAN+rVV10 relaxation, 2 runs (12 atoms): 2.8 min (192 k-points, 4 steps) and 4.1 min (80 k-points, 8 steps) on 16 vCPUs (Intel Xeon).", "r²SCAN+rVV10 single point with band energies (12 atoms, 90 k-points, bands at 91 k-points): 44 s on 16 vCPUs (Intel Xeon).", "r²SCAN+rVV10 single point with density of states (12 atoms, 54 k-points, 432-point k-mesh for the density of states): 34 s on 16 vCPUs (Intel Xeon).", "r²SCAN+rVV10+SOC single point with density of states (12 atoms, 54 k-points, 432-point k-mesh for the density of states): 8.3 min on 16 vCPUs (Intel Xeon).", "Together these used 4.9 vCPU-hours."]}}